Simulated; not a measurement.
{"series": "Diffusion of B as an interstitial along interfaces of MoSi2 (C11b)", "what_changes": "the liner or cap", "about": "These values are gathered from the members' own records, and the series may have further members that aren't given here. A pair of members is compared in the methods that have both. The methods disagree on it if two put it in opposite orders, each by more than any stated margin, and it's otherwise too close to tell if one is within that margin. Signs are counted likewise. A percentage is null where the mean size is within the margin. Agreement between methods doesn't show that they're right.", "quantities": [{"quantity": "migration barrier in the easiest direction, in eV", "methods_and_checks": ["r²SCAN forms and saddles in the DFT code, from a learned potential's search, with the other methods as single points on those structures, scaled to their own lattices. They're at 0 K, with one defect in a small periodic cell. Each migration barrier counts from the lowest state in its own cell, so an interface that binds the mover can have a higher one than the crystal and still carry more. A migration barrier leaves out the cost of forming the defect. Antisites weren't sought beside a guest, while one of the host's own defects stands for any small group that was found with that atom less or more. Guests weren't tried inside the liner or cap. This sort missed its lab check, of activation energies along wires' interfaces. Differences between liners or caps were off by 0.39 eV, or 128% of their measured size. Real liners and caps are often amorphous, and ours are crystals."], "members": [{"member": "coincidence interface of tetragonal MoSi2(110) with N-terminated TiN(111)", "note": "For B as an interstitial, at the interface: its lowest form also has Si of the clean cell over 0.7 Å from any site, as when the guest pushes an atom aside or takes its place, or the other material flexes. The relaxed hops of its routes don't pass that form, so its barriers assume equilibrium between the forms, and leaving it may take more.", "r²SCAN": 2.46, "PBEsol": 2.59, "RPBE": 2.24}, {"member": "coincidence interface of tetragonal MoSi2(110) with Si-terminated 3C-SiC(111)", "r²SCAN": 1.93, "PBEsol": 1.75, "RPBE": 1.65}, {"member": "coincidence interface of tetragonal MoSi2(110) with Ta-terminated WC-type TaN(0001)", "r²SCAN": 1.92, "PBEsol": 1.82, "RPBE": 1.72}, {"member": "coincidence interface of tetragonal MoSi2(110) with Ti-terminated TiN(111)", "r²SCAN": 2.53, "PBEsol": 2.4, "RPBE": 2.3}, {"member": "coincidence interface of tetragonal MoSi2(110) with β-Si3N4(0001)", "r²SCAN": 2.27, "PBEsol": 2.0, "RPBE": 2.04}], "agreement": {"all methods": {"on_each_member's_sign": {"agree": 5, "disagree": 0}, "on_each_pair's_order": {"agree": 8, "disagree": 1, "too_close_to_tell": 1}}, "PBEsol against r²SCAN": {"on_each_member's_sign": {"agree": 5, "disagree": 0}, "on_each_pair's_order": {"agree": 8, "disagree": 1, "too_close_to_tell": 1}, "mean_difference": -0.11, "mean_absolute_difference_as_percent_of_the_mean_size": 7.3, "mean_absolute_difference_in_changes_between_members_as_percent_of_their_mean_size": 50.3}, "RPBE against r²SCAN": {"on_each_member's_sign": {"agree": 5, "disagree": 0}, "on_each_pair's_order": {"agree": 9, "disagree": 0, "too_close_to_tell": 1}, "mean_difference": -0.232, "mean_absolute_difference_as_percent_of_the_mean_size": 10.4, "mean_absolute_difference_in_changes_between_members_as_percent_of_their_mean_size": 9.7}}}, {"quantity": "segregation energy of the lowest state, in eV (negative where it's bound)", "methods_and_checks": ["r²SCAN forms and saddles in the DFT code, from a learned potential's search, with the other methods as single points on those structures, scaled to their own lattices. They're at 0 K, with one defect in a small periodic cell. Each migration barrier counts from the lowest state in its own cell, so an interface that binds the mover can have a higher one than the crystal and still carry more. A migration barrier leaves out the cost of forming the defect. Antisites weren't sought beside a guest, while one of the host's own defects stands for any small group that was found with that atom less or more. Guests weren't tried inside the liner or cap. This sort missed its lab check, of activation energies along wires' interfaces. Differences between liners or caps were off by 0.39 eV, or 128% of their measured size. Real liners and caps are often amorphous, and ours are crystals. The perfect crystal's energy, from which a segregation energy counts, is corrected to a cell of 432 sites, by a method's own change there, or else by that of r²SCAN (or RPBE, for RPBE+D4). In MoSi2 and WSi2 a defect's energy can converge slowly with the cell's size. So a weak binding's sign may differ at a lower coverage. "], "members": [{"member": "coincidence interface of tetragonal MoSi2(110) with N-terminated TiN(111)", "note": "For B as an interstitial, at the interface: its lowest form also has Si of the clean cell over 0.7 Å from any site, as when the guest pushes an atom aside or takes its place, or the other material flexes. The relaxed hops of its routes don't pass that form, so its barriers assume equilibrium between the forms, and leaving it may take more.", "r²SCAN": -2.6, "PBEsol": -2.63, "RPBE": -2.48}, {"member": "coincidence interface of tetragonal MoSi2(110) with Si-terminated 3C-SiC(111)", "r²SCAN": -1.5, "PBEsol": -1.39, "RPBE": -1.4}, {"member": "coincidence interface of tetragonal MoSi2(110) with Ta-terminated WC-type TaN(0001)", "r²SCAN": -1.84, "PBEsol": -1.79, "RPBE": -1.77}, {"member": "coincidence interface of tetragonal MoSi2(110) with Ti-terminated TiN(111)", "r²SCAN": -1.53, "PBEsol": -1.48, "RPBE": -1.48}, {"member": "coincidence interface of tetragonal MoSi2(110) with β-Si3N4(0001)", "r²SCAN": -2.95, "PBEsol": -2.83, "RPBE": -2.88}], "agreement": {"all methods": {"on_each_member's_sign": {"agree": 5, "disagree": 0}, "on_each_pair's_order": {"agree": 9, "disagree": 0, "too_close_to_tell": 1}}, "PBEsol against r²SCAN": {"on_each_member's_sign": {"agree": 5, "disagree": 0}, "on_each_pair's_order": {"agree": 9, "disagree": 0, "too_close_to_tell": 1}, "mean_difference": 0.06, "mean_absolute_difference_as_percent_of_the_mean_size": 3.5, "mean_absolute_difference_in_changes_between_members_as_percent_of_their_mean_size": 9.1}, "RPBE against r²SCAN": {"on_each_member's_sign": {"agree": 5, "disagree": 0}, "on_each_pair's_order": {"agree": 9, "disagree": 0, "too_close_to_tell": 1}, "mean_difference": 0.082, "mean_absolute_difference_as_percent_of_the_mean_size": 3.9, "mean_absolute_difference_in_changes_between_members_as_percent_of_their_mean_size": 4.3}}}, {"quantity": "migration barrier in the easiest direction less the perfect crystal's, in eV", "methods_and_checks": ["r²SCAN forms and saddles in the DFT code, from a learned potential's search, with the other methods as single points on those structures, scaled to their own lattices. They're at 0 K, with one defect in a small periodic cell. Each migration barrier counts from the lowest state in its own cell, so an interface that binds the mover can have a higher one than the crystal and still carry more. A migration barrier leaves out the cost of forming the defect. Antisites weren't sought beside a guest, while one of the host's own defects stands for any small group that was found with that atom less or more. Guests weren't tried inside the liner or cap. This sort missed its lab check, of activation energies along wires' interfaces. Differences between liners or caps were off by 0.39 eV, or 128% of their measured size. Real liners and caps are often amorphous, and ours are crystals."], "members": [{"member": "coincidence interface of tetragonal MoSi2(110) with N-terminated TiN(111)", "note": "For B as an interstitial, at the interface: its lowest form also has Si of the clean cell over 0.7 Å from any site, as when the guest pushes an atom aside or takes its place, or the other material flexes. The relaxed hops of its routes don't pass that form, so its barriers assume equilibrium between the forms, and leaving it may take more."}, {"member": "coincidence interface of tetragonal MoSi2(110) with Si-terminated 3C-SiC(111)"}, {"member": "coincidence interface of tetragonal MoSi2(110) with Ta-terminated WC-type TaN(0001)"}, {"member": "coincidence interface of tetragonal MoSi2(110) with Ti-terminated TiN(111)"}, {"member": "coincidence interface of tetragonal MoSi2(110) with β-Si3N4(0001)"}]}, {"quantity": "activation energy of that mover's dilute flux in the easiest direction less the perfect crystal's, in eV (with the segregation energy counted)", "methods_and_checks": ["r²SCAN forms and saddles in the DFT code, from a learned potential's search, with the other methods as single points on those structures, scaled to their own lattices. They're at 0 K, with one defect in a small periodic cell. Each migration barrier counts from the lowest state in its own cell, so an interface that binds the mover can have a higher one than the crystal and still carry more. A migration barrier leaves out the cost of forming the defect. Antisites weren't sought beside a guest, while one of the host's own defects stands for any small group that was found with that atom less or more. Guests weren't tried inside the liner or cap. This sort missed its lab check, of activation energies along wires' interfaces. Differences between liners or caps were off by 0.39 eV, or 128% of their measured size. Real liners and caps are often amorphous, and ours are crystals. The perfect crystal's energy, from which a segregation energy counts, is corrected to a cell of 432 sites, by a method's own change there, or else by that of r²SCAN (or RPBE, for RPBE+D4). In MoSi2 and WSi2 a defect's energy can converge slowly with the cell's size. So a weak binding's sign may differ at a lower coverage. "], "members": [{"member": "coincidence interface of tetragonal MoSi2(110) with N-terminated TiN(111)", "note": "For B as an interstitial, at the interface: its lowest form also has Si of the clean cell over 0.7 Å from any site, as when the guest pushes an atom aside or takes its place, or the other material flexes. The relaxed hops of its routes don't pass that form, so its barriers assume equilibrium between the forms, and leaving it may take more.", "r²SCAN": -2.29, "PBEsol": -1.99, "RPBE": -2.04}, {"member": "coincidence interface of tetragonal MoSi2(110) with Si-terminated 3C-SiC(111)", "r²SCAN": -1.73, "PBEsol": -1.58, "RPBE": -1.55}, {"member": "coincidence interface of tetragonal MoSi2(110) with Ta-terminated WC-type TaN(0001)", "r²SCAN": -2.07, "PBEsol": -1.92, "RPBE": -1.85}, {"member": "coincidence interface of tetragonal MoSi2(110) with Ti-terminated TiN(111)", "r²SCAN": -1.15, "PBEsol": -1.03, "RPBE": -0.97}, {"member": "coincidence interface of tetragonal MoSi2(110) with β-Si3N4(0001)", "r²SCAN": -2.83, "PBEsol": -2.78, "RPBE": -2.64}], "agreement": {"all methods": {"on_each_member's_sign": {"agree": 5, "disagree": 0}, "on_each_pair's_order": {"agree": 10, "disagree": 0}}, "PBEsol against r²SCAN": {"on_each_member's_sign": {"agree": 5, "disagree": 0}, "on_each_pair's_order": {"agree": 10, "disagree": 0}, "mean_difference": 0.154, "mean_absolute_difference_as_percent_of_the_mean_size": 7.6, "mean_absolute_difference_in_changes_between_members_as_percent_of_their_mean_size": 13.5}, "RPBE against r²SCAN": {"on_each_member's_sign": {"agree": 5, "disagree": 0}, "on_each_pair's_order": {"agree": 10, "disagree": 0}, "mean_difference": 0.204, "mean_absolute_difference_as_percent_of_the_mean_size": 10.1, "mean_absolute_difference_in_changes_between_members_as_percent_of_their_mean_size": 4.6}}}]}